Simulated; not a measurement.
{"material": "F-43m BeTe(110) on P2₁3 FeSi(110)", "family": "junctions of semiconductors and insulators", "design": {"substrate": "FeSi", "film": "BeTe", "fit": 1}, "method": "One abrupt interface between two stoichiometric slabs in vacuum, at 0 K, with the film strained to the substrate. Indices are on the axes of each space group's standard setting. Each crystal was relaxed beforehand in r²SCAN+rVV10 in VASP. The learned potential PET-MAD ranked its faces and endings, and with D3 chose the arrangement, and but for magnetic metals and some other magnets set the film's thinning and inner displacements and each slab's far face, which DFT holds as they are. r²SCAN+rVV10 in our DFT code (PAW, 480 eV, dipole correction) relaxed up to 6 Å on each side of the interface, and the same atoms of each slab alone, for up to three pairs of endings. The values are those of the pair with the highest work of separation less the cost of its two cuts, which is the potential's less what the bare slabs gain in DFT. Band edges are those of the unstrained bulk crystals in HSE06, plus any spin–orbit shift from r²SCAN in VASP, lined up by the atoms' potentials in each slab's middle, and followed to the interface along any field there.", "check_against_measurements": {"summary": "The valence offsets were compared with published measurements on 103 pairs, whatever face was measured, and the conduction offsets on 40, many of them derived from measured gaps. They were 0.91 and 0.93 eV off (root mean square). Half of the valence offsets were within 0.38 eV, but 19 missed by over 1 eV, and the worst by 3.9 eV. Sorted afterwards, those with a face that is said to be made neutral by a partly filled plane, or with a warning of a field, did no better than predicting no change, and those with a gap of over 6 eV were about 1.2 eV off. The work and the dipole are unchecked. About a fifth of the library was added after this comparison: most of its magnets, ordered alloys and semimetals, every crystal of over 24 atoms, and those with Pr, Nd or a noble gas.", "properties": {"valence offset": {"bar": "missed, with a mean error in a change of 0.92 eV, against a bar of 0.35 and 1.76 for predicting no change", "least_change_taken_as_resolved": "0.95 eV"}, "conduction offset": {"bar": "missed, with a mean error in a change of 0.70 eV, against a bar of 0.35 and 1.42 for predicting no change", "least_change_taken_as_resolved": "0.95 eV"}}}, "known_limit": "Our DFT code often warns that a k-mesh, which is shifted off Γ, lacks the crystal's symmetry. For 107 bulk crystals with that warning, the HSE06 gaps were within 0.1 eV of VASP's. Its effect on the slabs is untested.", "warnings": ["FeSi is taken to have no magnetic order, and so has no spin here, whether or not r²SCAN would give it a moment.", "Nothing tests how far the two crystals would react in time, or whether this interface could be grown. Other faces, endings or oxygen contents can give very different values."], "caution": "Some of these results are doubtful; see the notes after them.", "substrate": {"formula": "FeSi", "space_group": "P2_13", "lattice_lengths_A": [4.399, 4.399, 4.399], "face": "(110)", "cells_in_the_ending": 1, "outer_planes_before_relaxing": "Si, FeSi at 0.6 Å, Fe₂ at 1.3 Å, FeSi at 2.1 Å", "on_the_relaxed_bare_face": "each element's outermost atom lies at a depth of 0.0 Å for Si and 0.6 Å for Fe", "hse06_gap_eV": 1.46, "r2scan_rvv10_gap_without_spin_orbit_coupling_eV": 0.33, "spin_orbit_coupling_included": false, "bare_ionisation_energy_eV": 5.95, "bare_electron_affinity_eV": 4.5}, "film": {"formula": "BeTe", "space_group": "F-43m", "lattice_lengths_A": [5.645, 5.645, 5.645], "face": "(110)", "cells_in_the_ending": 1, "outer_planes_before_relaxing": "BeTe, BeTe at 2.0 Å", "on_the_relaxed_bare_face": "each element's outermost atom lies at a depth of 0.0 Å for Te and 0.7 Å for Be", "note": "The lattice lengths are the unstrained crystal's, and the bare levels the strained film's.", "hse06_gap_eV": 2.38, "r2scan_rvv10_gap_without_spin_orbit_coupling_eV": 2.3, "spin_orbit_coupling_included": true, "bare_ionisation_energy_eV": 5.23, "bare_electron_affinity_eV": 2.84}, "fit": "4 cells of BeTe(110) on 3 of FeSi(110), with [1-10] along [1-11], in 82.1 Å² and 272 atoms; the film is strained by −4.6% and −4.6% in the plane and +2.9% along its normal", "values": {"valence_offset_eV": 0.24, "conduction_offset_eV": 1.17, "work_of_separation_J_per_m2": 1.12, "shortest_distance_across_A": 2.18, "interface_dipole_eV": -0.48, "alignment": "staggered (type II), with the lower conduction edge in FeSi and the higher valence edge in BeTe"}, "standard_errors": {}, "definitions": {"valence_offset_eV": "The film's valence edge less the substrate's.", "conduction_offset_eV": "The film's conduction edge less the substrate's.", "work_of_separation_J_per_m2": "The energy to part the interface into two relaxed slabs, with the film still strained.", "shortest_distance_across_A": "The shortest distance between an atom of the substrate and one of the film.", "interface_dipole_eV": "How far joining raises the film's levels against the substrate's, from where a common vacuum level puts them."}, "search": ["the learned potential PET-MAD, with D3's dispersion, relaxed 32 placings, and has a work of separation of 1.12 J/m² for this one", "FeSi ends, before relaxing and in one cell of its face, in Si, FeSi at 0.6 Å, Fe₂ at 1.3 Å, FeSi at 2.1 Å", "BeTe ends, before relaxing and in one cell of its face, in BeTe, BeTe at 2.0 Å"], "other_endings": [], "bonding": "shortest distance across 2.18 Å (Be–Si, the film's atom first); contacts within 1.17 times their covalent radii and 0.7 Å of both atoms' shortest: Be–Si 4.9 per nm² at 2.18–2.42 Å, Be–Fe 9.7 per nm² at 2.20–2.48 Å, Te–Fe 7.3 per nm² at 2.54–2.78 Å, Te–Si 3.7 per nm² at 2.57–2.91 Å", "structure": {"cell_A": [[4.399, 6.221, 0.0], [-8.797, 6.221, 0.0], [0.0, 0.0, 57.6]], "symbols": "Si Fe Si Fe Fe Fe Si Si Si Fe Si Fe Fe Fe Si Si Si Fe Si Fe Fe Fe Si Si Si Fe Si Fe Fe Fe Si Si Si Fe Si Fe Fe Fe Si Si Si Fe Si Fe Fe Fe Si Si Si Fe Si Fe Fe Fe Si Si Si Fe Si Fe Fe Fe Si Si Si Fe Si Fe Fe Fe Si Si Si Fe Si Fe Fe Fe Si Si Si Fe Si Fe Fe Fe Si Si Si Fe Si Fe Fe Fe Si Si Si Fe Si Fe Fe Fe Si Si Si Fe Si Fe Fe Fe Si Si Si Fe Si Fe Fe Fe Si Si Si Fe Si Fe Fe Fe Si Si Si Fe Si Fe Fe Fe Si Si Si Fe Si Fe Fe Fe Si Si Si Fe Si Fe Fe Fe Si Si Si Fe Si Fe Fe Fe Si Si Si Fe Si Fe Fe Fe Si Si Si Fe Si Fe Fe Fe Si Si Si Fe Si Fe Fe Fe Si Si Si Fe Si Fe Fe Fe Si Si Be Te Be Te Be Te Be Te Be Te Be Te Be Te Be Te Be Te Be Te Be Te Be Te Be Te Be Te Be Te Be Te Be Te Be Te Be Te Be Te Be Te Be Te Be Te Be Te Be Te Be Te Be Te Be Te Be Te Be Te Be Te Be Te Be Te Be Te Be Te Be Te Be Te Be Te Be Te Be Te", "substrate_atoms": 192, "positions_from_the_learned_potential_A": [[-1.74, 6.09, 6.53], [-3.93, 11.78, 7.11], [-2.65, 9.9, 7.13], [-0.47, 9.41, 7.76], [-2.67, 7.75, 7.92], [-6.1, 5.34, 8.67], [-0.42, 7.24, 8.45], [-3.99, 10.91, 9.2], [-1.79, 9.3, 9.57], [-3.92, 8.62, 10.14], [-2.6, 6.81, 10.14], [-0.49, 6.23, 10.85], [-2.69, 10.88, 11.02], [-1.71, 8.47, 11.69], [-4.8, 4.09, 11.7], [-4.0, 7.78, 12.26], [-1.8, 6.22, 12.68], [-3.9, 11.74, 13.25], [-2.6, 9.9, 13.25], [-0.5, 9.33, 13.95], [-2.7, 7.78, 14.1], [-6.1, 5.37, 14.8], [-0.4, 7.21, 14.8], [-4.0, 10.89, 15.37], [-1.8, 9.33, 15.79], [-3.9, 8.63, 16.36], [-2.6, 6.79, 16.36], [-0.5, 6.22, 17.06], [-2.7, 10.89, 17.21], [-1.7, 8.48, 17.91], [-4.8, 4.1, 17.91], [-4.0, 7.78, 18.48], [-1.8, 6.22, 18.9], [-3.9, 11.74, 19.47], [-2.6, 9.9, 19.47], [-0.5, 9.33, 20.17], [-2.7, 7.78, 20.32], [-6.1, 5.37, 21.02], [-0.4, 7.21, 21.02], [-4.0, 10.89, 21.59], [-1.8, 9.33, 22.01], [-3.9, 8.63, 22.58], [-2.6, 6.79, 22.58], [-0.5, 6.22, 23.28], [-2.7, 10.89, 23.43], [-1.7, 8.48, 24.13], [-4.8, 4.1, 24.13], [-4.0, 7.78, 24.7], [-1.8, 6.22, 25.12], [-3.9, 11.74, 25.68], [-2.6, 9.9, 25.68], [-0.5, 9.34, 26.37], [-2.71, 7.77, 26.54], [-6.09, 5.38, 27.24], [-0.41, 7.2, 27.2], [-3.95, 10.93, 27.78], [-1.8, 9.35, 28.2], [-3.91, 8.67, 28.76], [-2.64, 6.76, 28.81], [-4.89, 6.29, 29.62], [-2.67, 10.9, 29.67], [-1.65, 8.43, 30.26], [-4.84, 4.06, 30.21], [-3.76, 7.93, 30.87], [-6.14, 6.09, 6.53], [0.47, 5.55, 7.11], [1.75, 3.68, 7.13], [-4.87, 9.41, 7.76], [-7.07, 7.75, 7.92], [2.7, 5.34, 8.67], [-4.82, 7.24, 8.45], [0.41, 4.69, 9.2], [-6.19, 9.3, 9.57], [0.48, 2.4, 10.14], [-7.0, 6.81, 10.14], [-4.89, 6.23, 10.85], [1.71, 4.66, 11.02], [-6.11, 8.47, 11.69], [-4.8, 10.31, 11.7], [0.4, 1.56, 12.26], [-6.2, 6.22, 12.68], [0.5, 5.52, 13.25], [1.8, 3.68, 13.25], [-4.9, 9.33, 13.95], [-7.09, 7.78, 14.1], [2.7, 5.37, 14.8], [-4.8, 7.21, 14.8], [0.4, 4.67, 15.37], [-6.2, 9.33, 15.79], [0.5, 2.41, 16.36], [-7.0, 6.79, 16.36], [-4.9, 6.22, 17.06], [1.7, 4.67, 17.21], [-6.1, 8.48, 17.91], [-4.8, 10.32, 17.91], [0.4, 1.56, 18.48], [-6.2, 6.22, 18.9], [0.5, 5.52, 19.47], [1.8, 3.68, 19.47], [-4.9, 9.33, 20.17], [-7.09, 7.78, 20.32], [2.7, 5.37, 21.02], [-4.8, 7.21, 21.02], [0.4, 4.67, 21.59], [-6.2, 9.33, 22.01], [0.5, 2.41, 22.58], [-7.0, 6.79, 22.58], [-4.9, 6.22, 23.28], [1.7, 4.67, 23.43], [-6.1, 8.48, 24.13], [-4.8, 10.32, 24.13], [0.4, 1.56, 24.7], [-6.2, 6.22, 25.12], [0.5, 5.52, 25.67], [1.8, 3.68, 25.68], [-4.89, 9.34, 26.38], [-7.09, 7.77, 26.54], [2.7, 5.36, 27.23], [-4.8, 7.21, 27.25], [0.41, 4.67, 27.79], [-6.22, 9.29, 28.21], [0.5, 2.4, 28.77], [-7.0, 6.79, 28.81], [3.91, 6.28, 29.48], [1.69, 4.58, 29.64], [-6.14, 8.45, 30.54], [-4.88, 10.34, 30.02], [0.31, 1.65, 30.89], [2.65, 6.09, 6.53], [-3.93, 5.55, 7.11], [-2.65, 3.68, 7.13], [-0.47, 3.19, 7.76], [1.73, 7.75, 7.92], [-1.7, 5.34, 8.67], [-0.42, 1.02, 8.45], [-3.99, 4.69, 9.2], [-1.79, 3.08, 9.57], [0.48, 8.62, 10.14], [1.8, 6.81, 10.14], [3.91, 6.23, 10.85], [-2.69, 4.66, 11.02], [-1.71, 2.25, 11.69], [-0.4, 4.09, 11.7], [0.4, 7.78, 12.26], [2.6, 6.22, 12.68], [-3.9, 5.52, 13.25], [-2.6, 3.68, 13.25], [-0.5, 3.11, 13.95], [1.7, 7.78, 14.1], [-1.7, 5.37, 14.8], [-0.4, 0.99, 14.8], [-4.0, 4.67, 15.37], [-1.8, 3.11, 15.79], [0.5, 8.63, 16.36], [1.8, 6.79, 16.36], [3.9, 6.22, 17.06], [-2.7, 4.67, 17.21], [-1.7, 2.26, 17.91], [-0.4, 4.1, 17.91], [0.4, 7.78, 18.48], [2.6, 6.22, 18.9], [-3.9, 5.52, 19.47], [-2.6, 3.68, 19.47], [-0.5, 3.11, 20.17], [1.7, 7.78, 20.32], [-1.7, 5.37, 21.02], [-0.4, 0.99, 21.02], [-4.0, 4.67, 21.59], [-1.8, 3.11, 22.01], [0.5, 8.63, 22.58], [1.8, 6.79, 22.58], [3.9, 6.22, 23.28], [-2.7, 4.67, 23.43], [-1.7, 2.26, 24.13], [-0.4, 4.1, 24.13], [0.4, 7.78, 24.7], [2.6, 6.22, 25.12], [-3.91, 5.52, 25.69], [-2.61, 3.68, 25.68], [-0.49, 3.11, 26.38], [1.7, 7.77, 26.53], [-1.74, 5.35, 27.22], [-0.41, 0.98, 27.22], [-3.98, 4.69, 27.83], [-1.8, 3.1, 28.21], [0.5, 8.66, 28.72], [1.8, 6.75, 28.85], [-0.5, 6.23, 29.34], [-2.66, 4.62, 29.72], [-1.76, 2.28, 30.33], [-0.39, 4.14, 30.26], [0.51, 7.59, 30.79], [-3.48, 8.86, 50.37], [-3.66, 6.66, 51.07], [-2.75, 6.02, 48.89], [-4.89, 9.86, 48.76], [-3.83, 9.11, 46.73], [-3.78, 6.74, 46.77], [-2.75, 6.01, 44.71], [-4.9, 9.86, 44.71], [-3.85, 9.12, 42.66], [-3.8, 6.75, 42.66], [-2.75, 6.01, 40.61], [-4.9, 9.86, 40.61], [-3.85, 9.12, 38.56], [-3.8, 6.75, 38.55], [-2.75, 6.01, 36.53], [-4.93, 9.89, 36.54], [-3.86, 8.99, 34.61], [-3.69, 6.67, 34.44], [-1.93, 6.26, 31.08], [-5.1, 9.85, 32.64], [0.92, 5.75, 50.37], [0.73, 3.55, 51.07], [1.64, 2.91, 48.89], [-0.49, 6.75, 48.76], [0.56, 6.0, 46.73], [0.61, 3.63, 46.77], [1.65, 2.9, 44.71], [-0.5, 6.75, 44.71], [0.55, 6.01, 42.66], [0.6, 3.64, 42.66], [1.65, 2.9, 40.61], [-0.5, 6.75, 40.61], [0.55, 6.01, 38.56], [0.6, 3.64, 38.55], [1.63, 2.9, 36.46], [-0.48, 6.74, 36.58], [0.78, 5.9, 34.72], [0.57, 3.57, 34.31], [1.37, 3.54, 31.88], [-0.53, 6.73, 32.95], [-5.68, 5.75, 50.37], [-1.47, 9.77, 51.07], [-0.56, 9.13, 48.89], [-7.09, 6.75, 48.76], [-6.03, 6.0, 46.73], [-1.59, 9.85, 46.77], [-0.55, 9.12, 44.71], [-7.1, 6.75, 44.71], [-6.05, 6.01, 42.66], [-1.6, 9.86, 42.66], [-0.55, 9.12, 40.61], [-7.1, 6.75, 40.61], [-6.05, 6.01, 38.56], [-1.6, 9.86, 38.55], [-0.56, 9.1, 36.5], [-7.09, 6.76, 36.49], [-5.89, 5.97, 34.57], [-1.67, 9.87, 34.45], [-0.79, 9.03, 32.34], [-6.3, 6.2, 31.85], [-1.28, 2.64, 50.37], [2.93, 6.66, 51.07], [3.84, 6.02, 48.89], [-2.69, 3.64, 48.76], [-1.64, 2.89, 46.73], [2.81, 6.74, 46.77], [3.85, 6.01, 44.71], [-2.7, 3.64, 44.71], [-1.65, 2.9, 42.66], [2.8, 6.75, 42.66], [3.85, 6.01, 40.61], [-2.7, 3.64, 40.61], [-1.65, 2.9, 38.56], [2.8, 6.75, 38.55], [3.84, 6.06, 36.47], [-2.71, 3.64, 36.49], [-1.65, 2.85, 34.49], [2.95, 6.73, 34.33], [-4.19, 11.84, 31.47], [-2.78, 3.68, 32.2]], "relaxed_positions_A": [[-1.74, 6.09, 6.53], [-3.93, 11.78, 7.11], [-2.65, 9.9, 7.13], [-0.47, 9.41, 7.76], [-2.67, 7.75, 7.92], [-6.1, 5.34, 8.67], [-0.42, 7.24, 8.45], [-3.99, 10.91, 9.2], [-1.79, 9.3, 9.57], [-3.92, 8.62, 10.14], [-2.6, 6.81, 10.14], [-0.49, 6.23, 10.85], [-2.69, 10.88, 11.02], [-1.71, 8.47, 11.69], [-4.8, 4.09, 11.7], [-4.0, 7.78, 12.26], [-1.8, 6.22, 12.68], [-3.9, 11.74, 13.25], [-2.6, 9.9, 13.25], [-0.5, 9.33, 13.95], [-2.7, 7.78, 14.1], [-6.1, 5.37, 14.8], [-0.4, 7.21, 14.8], [-4.0, 10.89, 15.37], [-1.8, 9.33, 15.79], [-3.9, 8.63, 16.36], [-2.6, 6.79, 16.36], [-0.5, 6.22, 17.06], [-2.7, 10.89, 17.21], [-1.7, 8.48, 17.91], [-4.8, 4.1, 17.91], [-4.0, 7.78, 18.48], [-1.8, 6.22, 18.9], [-3.9, 11.74, 19.47], [-2.6, 9.9, 19.47], [-0.5, 9.33, 20.17], [-2.7, 7.78, 20.32], [-6.1, 5.37, 21.02], [-0.4, 7.21, 21.02], [-4.0, 10.89, 21.59], [-1.8, 9.33, 22.01], [-3.9, 8.63, 22.58], [-2.6, 6.79, 22.58], [-0.5, 6.22, 23.28], [-2.7, 10.89, 23.43], [-1.7, 8.48, 24.13], [-4.8, 4.1, 24.13], [-4.0, 7.78, 24.7], [-1.8, 6.22, 25.12], [-3.89, 11.74, 25.67], [-2.6, 9.9, 25.68], [-0.5, 9.34, 26.37], [-2.7, 7.77, 26.54], [-6.09, 5.37, 27.24], [-0.4, 7.2, 27.23], [-3.96, 10.94, 27.78], [-1.79, 9.34, 28.21], [-3.91, 8.67, 28.76], [-2.63, 6.76, 28.83], [-4.91, 6.3, 29.58], [-2.67, 10.9, 29.67], [-1.64, 8.45, 30.29], [-4.84, 4.08, 30.22], [-3.77, 7.93, 30.86], [-6.14, 6.09, 6.53], [0.47, 5.55, 7.11], [1.75, 3.68, 7.13], [-4.87, 9.41, 7.76], [-7.07, 7.75, 7.92], [2.7, 5.34, 8.67], [-4.82, 7.24, 8.45], [0.41, 4.69, 9.2], [-6.19, 9.3, 9.57], [0.48, 2.4, 10.14], [-7.0, 6.81, 10.14], [-4.89, 6.23, 10.85], [1.71, 4.66, 11.02], [-6.11, 8.47, 11.69], [-4.8, 10.31, 11.7], [0.4, 1.56, 12.26], [-6.2, 6.22, 12.68], [0.5, 5.52, 13.25], [1.8, 3.68, 13.25], [-4.9, 9.33, 13.95], [-7.09, 7.78, 14.1], [2.7, 5.37, 14.8], [-4.8, 7.21, 14.8], [0.4, 4.67, 15.37], [-6.2, 9.33, 15.79], [0.5, 2.41, 16.36], [-7.0, 6.79, 16.36], [-4.9, 6.22, 17.06], [1.7, 4.67, 17.21], [-6.1, 8.48, 17.91], [-4.8, 10.32, 17.91], [0.4, 1.56, 18.48], [-6.2, 6.22, 18.9], [0.5, 5.52, 19.47], [1.8, 3.68, 19.47], [-4.9, 9.33, 20.17], [-7.09, 7.78, 20.32], [2.7, 5.37, 21.02], [-4.8, 7.21, 21.02], [0.4, 4.67, 21.59], [-6.2, 9.33, 22.01], [0.5, 2.41, 22.58], [-7.0, 6.79, 22.58], [-4.9, 6.22, 23.28], [1.7, 4.67, 23.43], [-6.1, 8.48, 24.13], [-4.8, 10.32, 24.13], [0.4, 1.56, 24.7], [-6.2, 6.22, 25.12], [0.49, 5.52, 25.67], [1.8, 3.68, 25.69], [-4.89, 9.34, 26.38], [-7.09, 7.77, 26.53], [2.69, 5.36, 27.22], [-4.8, 7.2, 27.26], [0.42, 4.69, 27.81], [-6.23, 9.3, 28.2], [0.49, 2.42, 28.76], [-7.02, 6.79, 28.81], [3.92, 6.28, 29.48], [1.69, 4.57, 29.65], [-6.12, 8.47, 30.5], [-4.89, 10.35, 30.03], [0.34, 1.66, 30.91], [2.65, 6.09, 6.53], [-3.93, 5.55, 7.11], [-2.65, 3.68, 7.13], [-0.47, 3.19, 7.76], [1.73, 7.75, 7.92], [-1.7, 5.34, 8.67], [-0.42, 1.02, 8.45], [-3.99, 4.69, 9.2], [-1.79, 3.08, 9.57], [0.48, 8.62, 10.14], [1.8, 6.81, 10.14], [3.91, 6.23, 10.85], [-2.69, 4.66, 11.02], [-1.71, 2.25, 11.69], [-0.4, 4.09, 11.7], [0.4, 7.78, 12.26], [2.6, 6.22, 12.68], [-3.9, 5.52, 13.25], [-2.6, 3.68, 13.25], [-0.5, 3.11, 13.95], [1.7, 7.78, 14.1], [-1.7, 5.37, 14.8], [-0.4, 0.99, 14.8], [-4.0, 4.67, 15.37], [-1.8, 3.11, 15.79], [0.5, 8.63, 16.36], [1.8, 6.79, 16.36], [3.9, 6.22, 17.06], [-2.7, 4.67, 17.21], [-1.7, 2.26, 17.91], [-0.4, 4.1, 17.91], [0.4, 7.78, 18.48], [2.6, 6.22, 18.9], [-3.9, 5.52, 19.47], [-2.6, 3.68, 19.47], [-0.5, 3.11, 20.17], [1.7, 7.78, 20.32], [-1.7, 5.37, 21.02], [-0.4, 0.99, 21.02], [-4.0, 4.67, 21.59], [-1.8, 3.11, 22.01], [0.5, 8.63, 22.58], [1.8, 6.79, 22.58], [3.9, 6.22, 23.28], [-2.7, 4.67, 23.43], [-1.7, 2.26, 24.13], [-0.4, 4.1, 24.13], [0.4, 7.78, 24.7], [2.6, 6.22, 25.12], [-3.91, 5.52, 25.68], [-2.61, 3.68, 25.69], [-0.5, 3.11, 26.38], [1.71, 7.77, 26.53], [-1.73, 5.34, 27.22], [-0.41, 0.98, 27.24], [-3.98, 4.68, 27.82], [-1.79, 3.11, 28.23], [0.51, 8.66, 28.75], [1.8, 6.75, 28.87], [-0.5, 6.25, 29.35], [-2.67, 4.63, 29.72], [-1.76, 2.29, 30.35], [-0.38, 4.14, 30.28], [0.48, 7.57, 30.82], [-3.5, 8.86, 50.52], [-3.68, 6.66, 51.22], [-2.77, 6.02, 49.04], [-4.9, 9.86, 48.91], [-3.85, 9.11, 46.88], [-3.8, 6.74, 46.92], [-2.76, 6.01, 44.87], [-4.91, 9.86, 44.86], [-3.86, 9.12, 42.81], [-3.81, 6.75, 42.81], [-2.76, 6.01, 40.76], [-4.91, 9.86, 40.76], [-3.86, 9.12, 38.71], [-3.81, 6.75, 38.71], [-2.77, 6.01, 36.65], [-4.93, 9.88, 36.67], [-3.88, 9.01, 34.71], [-3.71, 6.67, 34.53], [-1.85, 6.31, 31.1], [-5.09, 9.85, 32.69], [0.9, 5.75, 50.52], [0.72, 3.55, 51.22], [1.63, 2.91, 49.04], [-0.5, 6.75, 48.91], [0.55, 6.0, 46.88], [0.6, 3.63, 46.92], [1.63, 2.9, 44.87], [-0.52, 6.75, 44.86], [0.53, 6.01, 42.81], [0.58, 3.64, 42.81], [1.63, 2.9, 40.76], [-0.52, 6.75, 40.76], [0.53, 6.01, 38.71], [0.58, 3.64, 38.71], [1.62, 2.91, 36.61], [-0.5, 6.73, 36.72], [0.75, 5.88, 34.87], [0.6, 3.55, 34.44], [1.38, 3.58, 31.85], [-0.48, 6.72, 33.04], [-5.7, 5.75, 50.52], [-1.48, 9.77, 51.22], [-0.57, 9.13, 49.04], [-7.1, 6.75, 48.91], [-6.05, 6.0, 46.88], [-1.6, 9.85, 46.92], [-0.57, 9.12, 44.87], [-7.11, 6.75, 44.86], [-6.06, 6.01, 42.81], [-1.62, 9.86, 42.81], [-0.57, 9.12, 40.76], [-7.11, 6.75, 40.76], [-6.06, 6.01, 38.71], [-1.62, 9.86, 38.71], [-0.58, 9.1, 36.62], [-7.13, 6.77, 36.69], [-5.87, 5.94, 34.89], [-1.67, 9.87, 34.52], [-0.8, 9.03, 32.35], [-6.25, 6.19, 31.81], [-1.3, 2.64, 50.52], [2.92, 6.66, 51.22], [3.83, 6.02, 49.04], [-2.7, 3.64, 48.91], [-1.65, 2.89, 46.88], [2.8, 6.74, 46.92], [3.83, 6.01, 44.87], [-2.71, 3.64, 44.86], [-1.67, 2.9, 42.81], [2.78, 6.75, 42.81], [3.83, 6.01, 40.76], [-2.71, 3.64, 40.76], [-1.67, 2.9, 38.71], [2.78, 6.75, 38.71], [3.81, 6.05, 36.62], [-2.73, 3.64, 36.64], [-1.61, 2.83, 34.7], [2.92, 6.71, 34.49], [-4.13, 11.83, 31.45], [-2.76, 3.7, 32.21]], "largest_force_eV_per_A": 0.046}, "notes_on_the_results": {"warnings": ["Alone, the slab of FeSi has states deep in its gap, as a face that isn't fully reconstructed does. Its bare levels, the dipole and the work may therefore be far from a real surface's, and so may the line-up where the crystals hardly bond.", "The joined cell has next to no gap in r²SCAN, so the offsets depend on how the states there are filled.", "The joined cell has rearranged, moving an atom of Be in BeTe by 1.7 Å, and another search could end elsewhere.", "The crystals have begun to react or mix, and the values include that. These atoms have lost at least half of their shortest bonds to their own crystal, and are bonded to the other: 1 Te of BeTe (from Be to Fe)."]}, "run_times": ["structure search with the learned potential PET-MAD and D3 (272 atoms): 524 s on 16 vCPUs (AMD EPYC).", "r²SCAN+rVV10 potentials and edges of a bulk crystal in our DFT code, 2 runs (2 to 8 atoms): 4 to 6 s each on 16 vCPUs (AMD EPYC).", "HSE06 band edges of a bulk crystal in our DFT code, 2 runs (2 to 8 atoms): 6 to 10 s each on 16 vCPUs (AMD EPYC, Intel Xeon).", "r²SCAN+rVV10 relaxation of a slab in our DFT code, 3 runs (80 to 272 atoms): 70 to 1,009 s each on 16 vCPUs (Intel Xeon).", "r²SCAN+rVV10 single point of a slab in our DFT code, 3 runs (80 to 272 atoms): 76 to 596 s each on 16 vCPUs (Intel Xeon)."]}